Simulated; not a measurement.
{"formula": "ZrAgZn2", "space_group": "Cmcm", "property": "Bader charges", "method": {"name": "r²SCAN, with Bader's analysis of the density", "program": "our DFT code", "known_error": "In our tests on over 100 crystals, our DFT code's and VASP's mean charges of an element differed by 0.01 e in the median, and by about 0.3 e at most, in perchlorates, where our DFT code's match a calculation with all the electrons."}, "notes": ["A Bader charge is not an oxidation state: in a salt it's usually smaller, and in an alloy it also counts how the atoms share the space.", "Our own script averages the atoms' charges, and gives any maximum of the density on a bond between two like atoms of a non-metal or metalloid to those atoms.", "Electrons between the atoms, as in an electride, count as an atom's unless the density has a maximum there."], "values": {"mean_charges_e": {"Zr": 1.5, "Ag": -0.93, "Zn": -0.28}, "mean_basin_volumes_Å3": {"Zr": 16.1, "Ag": 20.4, "Zn": 15.8}}, "structure": {"cell": {"a": 4.362, "b": 9.929, "c": 6.281}, "sites": [["Zr", "4c", 0, 0.087, 0.25], ["Ag", "4c", 0, 0.7973, 0.25], ["Zn", "8f", 0, 0.3813, 0.0516]], "relaxed_in": "r²SCAN", "starting_structure": "a guess, made by putting other elements into a known structure and scaling its cell"}, "ground_state": {"method": "r²SCAN", "program": "our DFT code", "energy_above_hull_meV_per_atom": 113, "magnetic_order": "none"}, "run_times": {"this_property": ["Our DFT code, r²SCAN single point with Bader charges (8 atoms, 600 k-points): 41 s on 4 vCPUs (Intel Xeon)."]}}